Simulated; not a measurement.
{"material": "P4₂/m PdS(101) on F-43m CdTe(110)", "family": "junctions of semiconductors and insulators", "design": {"substrate": "CdTe", "film": "PdS", "fit": 1}, "method": "One abrupt interface between two stoichiometric slabs in vacuum, at 0 K, with the film strained to the substrate. Indices are on the axes of each space group's standard setting. Each crystal was relaxed beforehand in r²SCAN+rVV10 in VASP. The learned potential PET-MAD ranked its faces and endings, and with D3 chose the arrangement, and but for magnetic metals and some other magnets set the film's thinning and inner displacements and each slab's far face, which DFT holds as they are. r²SCAN+rVV10 in our DFT code (PAW, 480 eV, dipole correction) relaxed up to 6 Å on each side of the interface, and the same atoms of each slab alone, for up to three pairs of endings. The values are those of the pair with the highest work of separation less the cost of its two cuts, which is the potential's less what the bare slabs gain in DFT. Band edges are those of the unstrained bulk crystals in HSE06, plus any spin–orbit shift from r²SCAN in VASP, lined up by the atoms' potentials in each slab's middle, and followed to the interface along any field there.", "check_against_measurements": {"summary": "The valence offsets were compared with published measurements on 103 pairs, whatever face was measured, and the conduction offsets on 40, many of them derived from measured gaps. They were 0.91 and 0.93 eV off (root mean square). Half of the valence offsets were within 0.38 eV, but 19 missed by over 1 eV, and the worst by 3.9 eV. Sorted afterwards, those with a face that is said to be made neutral by a partly filled plane, or with a warning of a field, did no better than predicting no change, and those with a gap of over 6 eV were about 1.2 eV off. The work and the dipole are unchecked. About a fifth of the library was added after this comparison: most of its magnets, ordered alloys and semimetals, every crystal of over 24 atoms, and those with Pr, Nd or a noble gas.", "properties": {"valence offset": {"bar": "missed, with a mean error in a change of 0.92 eV, against a bar of 0.35 and 1.76 for predicting no change", "least_change_taken_as_resolved": "0.95 eV"}, "conduction offset": {"bar": "missed, with a mean error in a change of 0.70 eV, against a bar of 0.35 and 1.42 for predicting no change", "least_change_taken_as_resolved": "0.95 eV"}}}, "known_limit": "Our DFT code often warns that a k-mesh, which is shifted off Γ, lacks the crystal's symmetry. For 107 bulk crystals with that warning, the HSE06 gaps were within 0.1 eV of VASP's. Its effect on the slabs is untested.", "warnings": ["Nothing tests how far the two crystals would react in time, or whether this interface could be grown. Other faces, endings or oxygen contents can give very different values."], "caution": "Some of these results are doubtful; see the notes after them.", "substrate": {"formula": "CdTe", "space_group": "F-43m", "lattice_lengths_A": [6.527, 6.527, 6.527], "face": "(110)", "cells_in_the_ending": 1, "outer_planes_before_relaxing": "CdTe, CdTe at 2.3 Å", "on_the_relaxed_bare_face": "each element's outermost atom lies at a depth of 0.0 Å for Te and 0.8 Å for Cd", "hse06_gap_eV": 1.29, "r2scan_rvv10_gap_without_spin_orbit_coupling_eV": 1.17, "spin_orbit_coupling_included": true, "bare_ionisation_energy_eV": 5.46, "bare_electron_affinity_eV": 4.17}, "film": {"formula": "PdS", "space_group": "P4_2/m", "lattice_lengths_A": [6.448, 6.448, 6.615], "face": "(101)", "cells_in_the_ending": 1, "outer_planes_before_relaxing": "PdS₂, Pd₂ at 1.0 Å, Pd₂S₂ at 2.1 Å, S₂ at 2.3 Å (the cut goes through a plane of Pd₂S₂, and leaves it partly filled, with PdS₂)", "on_the_relaxed_bare_face": "each element's outermost atom lies at a depth of 0.0 Å for S and 0.1 Å for Pd", "note": "The lattice lengths are the unstrained crystal's, and the bare levels the strained film's.", "hse06_gap_eV": 0.88, "r2scan_rvv10_gap_without_spin_orbit_coupling_eV": 0.17, "spin_orbit_coupling_included": true, "bare_ionisation_energy_eV": 6.28, "bare_electron_affinity_eV": 5.4}, "fit": "1 cell of PdS(101) on 2 of CdTe(110), with [010] along [001], in 60.2 Å² and 120 atoms; the film is strained by +1.2% and −0.1% in the plane and −0.6% along its normal", "values": {"valence_offset_eV": -0.47, "conduction_offset_eV": -0.88, "work_of_separation_J_per_m2": 1.05, "shortest_distance_across_A": 2.53, "interface_dipole_eV": 0.35, "alignment": "staggered (type II), with the lower conduction edge in PdS and the higher valence edge in CdTe"}, "standard_errors": {}, "definitions": {"valence_offset_eV": "The film's valence edge less the substrate's.", "conduction_offset_eV": "The film's conduction edge less the substrate's.", "work_of_separation_J_per_m2": "The energy to part the interface into two relaxed slabs, with the film still strained.", "shortest_distance_across_A": "The shortest distance between an atom of the substrate and one of the film.", "interface_dipole_eV": "How far joining raises the film's levels against the substrate's, from where a common vacuum level puts them."}, "search": ["the learned potential PET-MAD, with D3's dispersion, relaxed 32 placings of 2 pairs of endings, and has a work of separation of 1.11 J/m² for this one", "CdTe ends, before relaxing and in one cell of its face, in CdTe, CdTe at 2.3 Å", "PdS ends, before relaxing and in one cell of its face, in PdS₂, Pd₂ at 1.0 Å, Pd₂S₂ at 2.1 Å, S₂ at 2.3 Å (the cut goes through a plane of Pd₂S₂, and leaves it partly filled, with PdS₂)"], "other_endings": ["in the same DFT with PdS ending in PdS, S at 0.3 Å, Pd₂ at 1.3 Å, PdS₂ at 2.2 Å (the cut goes through a plane of Pd₂S₂, and leaves it partly filled, with PdS), which ranks 0.40 J/m² behind: valence offset −0.13 eV, conduction offset −0.54 eV, dipole +1.29 eV and work of separation 0.75 J/m², with a bare ionisation energy of 6.88 eV for PdS and S–Te nearest across (its joined cell's furthest atom, of Cd, moved 1.47 Å; less sure, for next to no gap in the joined cell, a rearranged joined cell and the start of a reaction or of mixing)"], "bonding": "shortest distance across 2.53 Å (S–Cd, the film's atom first); contacts within 1.17 times their covalent radii and 0.7 Å of both atoms' shortest: S–Cd 3.3 per nm² at 2.53–2.58 Å, Pd–Te 5.0 per nm² at 2.60–2.79 Å, Pd–Cd 3.3 per nm² at 2.76–2.85 Å", "structure": {"cell_A": [[0.0, 6.527, 0.0], [-9.23, 0.0, 0.0], [0.0, 0.0, 57.6]], "symbols": "Cd Te Cd Te Cd Te Cd Te Cd Te Cd Te Cd Te Cd Te Cd Te Cd Te Cd Te Cd Te Cd Te Cd Te Cd Te Cd Te Cd Te Cd Te Cd Te Cd Te Pd S S Pd Pd S S Pd Pd S S Pd Pd S S Pd Pd S S Pd Pd S S Pd Pd S S Pd Pd S S Pd Pd S S Pd Pd S S Pd Pd S S Pd Pd S S Pd Pd S S Pd Pd S S Pd Pd S S Pd Pd S S Pd Pd S S Pd Pd S S Pd Pd S S Pd Pd S S Pd", "substrate_atoms": 40, "positions_from_the_learned_potential_A": [[-2.31, 3.73, 7.52], [-4.62, 5.04, 6.71], [-4.62, 6.46, 9.13], [-2.31, 1.58, 9.26], [-2.31, 3.26, 11.52], [-4.62, 4.9, 11.52], [-4.62, 6.53, 13.83], [-2.31, 1.63, 13.83], [-2.31, 3.26, 16.14], [-4.62, 4.9, 16.14], [-4.62, 0.0, 18.45], [-2.31, 1.63, 18.45], [-2.31, 3.26, 20.75], [-4.62, 4.9, 20.75], [-4.62, 0.0, 23.06], [-2.31, 1.63, 23.06], [-2.3, 3.23, 25.53], [-4.62, 4.74, 25.13], [-5.12, 6.21, 27.36], [-2.28, 0.89, 27.11], [-6.93, 3.73, 7.52], [-0.0, 5.04, 6.71], [-0.0, 6.46, 9.13], [-6.93, 1.58, 9.26], [-6.92, 3.26, 11.52], [0.0, 4.9, 11.52], [-9.23, 6.53, 13.83], [-6.92, 1.63, 13.83], [-6.92, 3.26, 16.14], [-9.23, 4.9, 16.14], [0.0, 0.0, 18.45], [-6.92, 1.63, 18.45], [-6.92, 3.26, 20.75], [0.0, 4.9, 20.75], [0.0, 0.0, 23.06], [-6.92, 1.63, 23.06], [-7.06, 3.4, 25.19], [-0.06, 4.93, 25.68], [-0.06, 1.94, 28.28], [-6.59, 2.02, 27.56], [-3.6, 1.57, 50.84], [-1.3, 1.81, 50.89], [-5.84, 1.31, 50.87], [-0.47, 6.48, 49.81], [-7.11, 2.96, 49.84], [-4.2, 5.16, 49.21], [-8.83, 4.4, 49.14], [-1.58, 3.22, 49.02], [-6.17, 6.38, 49.05], [-3.49, 1.96, 48.66], [-8.07, 1.14, 48.8], [-5.1, 3.43, 47.84], [-2.79, 6.43, 47.79], [-6.43, 5.2, 47.07], [-1.81, 4.44, 47.04], [-8.72, 4.74, 46.82], [-8.41, 1.61, 46.53], [-6.1, 1.94, 46.31], [-1.47, 1.19, 46.3], [-5.15, 6.46, 45.54], [-2.81, 2.98, 45.51], [-9.01, 5.2, 44.55], [-4.38, 4.44, 44.56], [-6.34, 3.2, 44.39], [-1.72, 6.46, 44.38], [-8.29, 1.95, 44.21], [-3.67, 1.19, 44.23], [-0.64, 3.41, 43.27], [-7.52, 6.46, 43.23], [-1.95, 5.2, 42.45], [-6.56, 4.45, 42.45], [-4.23, 4.78, 42.24], [-3.95, 1.61, 41.95], [-1.62, 1.94, 41.73], [-6.23, 1.19, 41.73], [-0.66, 6.46, 40.95], [-7.54, 2.98, 40.92], [-4.52, 5.2, 39.96], [-9.11, 4.44, 39.97], [-1.84, 3.2, 39.8], [-6.46, 6.46, 39.79], [-3.8, 1.95, 39.62], [-8.4, 1.19, 39.64], [-5.37, 3.41, 38.68], [-3.03, 6.46, 38.64], [-6.68, 5.2, 37.86], [-2.06, 4.45, 37.86], [-8.97, 4.78, 37.65], [-8.68, 1.61, 37.36], [-6.36, 1.94, 37.14], [-1.73, 1.19, 37.14], [-5.39, 6.46, 36.36], [-3.04, 2.98, 36.33], [-0.02, 5.2, 35.37], [-4.62, 4.44, 35.38], [-6.58, 3.2, 35.21], [-1.96, 6.46, 35.2], [-8.53, 1.95, 35.03], [-3.9, 1.19, 35.05], [-0.87, 3.41, 34.09], [-7.76, 6.46, 34.05], [-2.21, 5.17, 33.3], [-6.8, 4.46, 33.28], [-4.48, 4.77, 33.08], [-4.18, 1.64, 32.75], [-1.87, 1.95, 32.54], [-6.46, 1.22, 32.57], [-0.93, 6.44, 31.82], [-7.81, 2.99, 31.77], [-4.75, 5.21, 30.82], [-0.2, 4.44, 30.8], [-2.12, 3.17, 30.56], [-6.71, 6.47, 30.66], [-4.06, 1.94, 30.39], [-8.67, 1.16, 30.58], [-5.65, 3.44, 29.53], [-3.29, 6.44, 29.41], [-7.0, 5.15, 28.76], [-2.39, 4.41, 28.58], [-0.06, 4.79, 28.46]], "relaxed_positions_A": [[-2.31, 3.73, 7.52], [-4.62, 5.04, 6.71], [-4.62, 6.46, 9.13], [-2.31, 1.58, 9.26], [-2.31, 3.26, 11.52], [-4.62, 4.9, 11.52], [-4.62, 6.53, 13.83], [-2.31, 1.63, 13.83], [-2.31, 3.26, 16.14], [-4.62, 4.9, 16.14], [-4.62, 0.0, 18.45], [-2.31, 1.63, 18.45], [-2.31, 3.26, 20.75], [-4.62, 4.9, 20.75], [-4.62, 0.0, 23.06], [-2.31, 1.63, 23.06], [-2.29, 3.25, 25.51], [-4.62, 4.74, 25.12], [-5.09, 6.2, 27.38], [-2.3, 0.93, 27.11], [-6.93, 3.73, 7.52], [-0.0, 5.04, 6.71], [-0.0, 6.46, 9.13], [-6.93, 1.58, 9.26], [-6.92, 3.26, 11.52], [0.0, 4.9, 11.52], [-9.23, 6.53, 13.83], [-6.92, 1.63, 13.83], [-6.92, 3.26, 16.14], [-9.23, 4.9, 16.14], [0.0, 0.0, 18.45], [-6.92, 1.63, 18.45], [-6.92, 3.26, 20.75], [0.0, 4.9, 20.75], [0.0, 0.0, 23.06], [-6.92, 1.63, 23.06], [-7.06, 3.39, 25.19], [-0.04, 4.94, 25.69], [-0.07, 1.95, 28.28], [-6.58, 2.0, 27.56], [-3.64, 1.57, 50.85], [-1.34, 1.8, 50.9], [-5.88, 1.3, 50.88], [-0.5, 6.48, 49.83], [-7.15, 2.96, 49.86], [-4.24, 5.15, 49.22], [-8.87, 4.4, 49.16], [-1.62, 3.22, 49.03], [-6.21, 6.38, 49.07], [-3.52, 1.96, 48.67], [-8.1, 1.14, 48.81], [-5.14, 3.42, 47.85], [-2.82, 6.43, 47.8], [-6.47, 5.19, 47.08], [-1.85, 4.43, 47.05], [-8.76, 4.74, 46.83], [-8.45, 1.6, 46.55], [-6.14, 1.93, 46.32], [-1.51, 1.19, 46.32], [-5.19, 6.45, 45.55], [-2.84, 2.97, 45.52], [-9.05, 5.19, 44.56], [-4.42, 4.44, 44.57], [-6.38, 3.19, 44.4], [-1.76, 6.45, 44.4], [-8.33, 1.94, 44.22], [-3.7, 1.19, 44.24], [-0.67, 3.4, 43.28], [-7.56, 6.45, 43.25], [-1.99, 5.19, 42.46], [-6.59, 4.45, 42.46], [-4.27, 4.77, 42.25], [-3.98, 1.61, 41.96], [-1.66, 1.93, 41.75], [-6.27, 1.19, 41.74], [-0.69, 6.45, 40.96], [-7.58, 2.97, 40.93], [-4.55, 5.19, 39.97], [-9.15, 4.44, 39.98], [-1.88, 3.19, 39.81], [-6.49, 6.45, 39.81], [-3.83, 1.94, 39.63], [-8.44, 1.19, 39.65], [-5.41, 3.4, 38.69], [-3.06, 6.45, 38.66], [-6.72, 5.19, 37.87], [-2.09, 4.45, 37.87], [-9.0, 4.77, 37.66], [-8.72, 1.61, 37.37], [-6.39, 1.93, 37.16], [-1.77, 1.19, 37.15], [-5.43, 6.45, 36.37], [-3.08, 2.97, 36.34], [-0.06, 5.19, 35.38], [-4.65, 4.44, 35.39], [-6.61, 3.19, 35.22], [-2.0, 6.45, 35.22], [-8.57, 1.94, 35.04], [-3.94, 1.19, 35.06], [-0.91, 3.4, 34.1], [-7.8, 6.45, 34.07], [-2.24, 5.17, 33.3], [-6.83, 4.46, 33.29], [-4.51, 4.77, 33.09], [-4.2, 1.63, 32.76], [-1.89, 1.94, 32.54], [-6.49, 1.21, 32.58], [-0.93, 6.43, 31.84], [-7.82, 2.98, 31.78], [-4.75, 5.21, 30.83], [-0.2, 4.44, 30.8], [-2.12, 3.16, 30.55], [-6.71, 6.45, 30.66], [-4.07, 1.94, 30.38], [-8.67, 1.15, 30.59], [-5.65, 3.43, 29.53], [-3.26, 6.44, 29.44], [-7.0, 5.14, 28.75], [-2.38, 4.44, 28.6], [-0.06, 4.8, 28.48]], "largest_force_eV_per_A": 0.019}, "notes_on_the_results": {"warnings": ["PdS's bare levels, and so the dipole, are those of its partly filled plane, and may be far from a real surface's. So may the line-up, where the crystals hardly bond.", "The joined cell has rearranged, moving an atom of Cd in CdTe by 2.0 Å, and another search could end elsewhere."]}, "run_times": ["structure search with the learned potential PET-MAD and D3 (120 atoms): 265 s on 16 vCPUs (AMD EPYC).", "r²SCAN+rVV10 potentials and edges of a bulk crystal in our DFT code, 2 runs (2 to 16 atoms): 4 to 8 s each on 16 vCPUs (AMD EPYC, Intel Xeon).", "HSE06 band edges of a bulk crystal in our DFT code, 2 runs (2 to 16 atoms): 9 to 10 s each on 16 vCPUs (AMD EPYC).", "r²SCAN+rVV10 relaxation of a slab in our DFT code, 5 runs (40 to 120 atoms): 30 to 514 s each on 16 vCPUs (AMD EPYC).", "r²SCAN+rVV10 single point of a slab in our DFT code, 5 runs (40 to 120 atoms): 30 to 263 s each on 16 vCPUs (AMD EPYC, Intel Xeon)."]}